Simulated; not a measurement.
{"title": "Ordered monolayers of R–PO(OH)₂ (R = octadecyl) on bare RuAl(110)", "method": "Plane-wave PAW DFT in VASP 6.6.1, at 0 K with no vibrations. rev-vdW-DF2 relaxed the structures, and r²SCAN+rVV10, optB88-vdW and BEEF-vdW are single points on those. The three vdW-DFs use VASP's recommended PAW datasets at 500 eV, and r²SCAN+rVV10 harder ones at 600 eV. The single points have real-space projectors, a dipole correction and on a metal a finer mesh of k-points than the relaxations. Smearing is Gaussian, of 0.15 eV on a metal and otherwise 0.03, and energies are extrapolated to none. At each density, rigid molecules with extended chains were packed from random starts, the learned potential PET-MAD-S with D3 relaxed and varied the best of those, and DFT relaxed the lowest few. The free molecule is the lowest of up to four conformers, with its chain extended. A second search on the potential began from the lowest arrangements of the heads and their protons that it had found with ethyl tails.", "known_errors": "This kind of calculation missed our marks against measured monolayers, each of which was compared at its measured density, or else at the one with the lowest energy per molecule. For 33 layers the change of work function was off by 0.5 to 0.6 eV (69 to 87%, by the functional), mostly too negative, which is about as poor as guessing one value. Only 8 of those were measured from a clean face, and there rev-vdW-DF2 was off by 0.4 eV (56%). The tilts of 22 were off by 23° (109%), mostly too large. The thicknesses of 13 were off by 18%, and the densities of 18 by 19%, both mostly too small. The energies are unchecked. A second, harder search of 55 random layers found a packing over 0.1 eV lower for 3 of them, by up to 0.3 eV (16%). It moved their changes of work function, which depend strongly on the packing, by about 0.14 eV (12%) on average, and by up to 1.6 eV. Finer k-points moved 16 layers' energies by at most 0.02 eV (0.3% on average). The layer is a perfect crystal with at most three molecules in its cell, on a flat face. So small a cell can space the heads unevenly, which overstates a layer's crowding. A real layer has disordered chains, domains and pinholes, and may rebuild the face, as thiolates do on Cu, Ag and Au by binding adatoms. The search started from the stated form of the head, with acidic protons free to move, so another form may be lower. No barrier to forming the layer, or to its falling apart, was calculated. The energies leave out the entropy that a gas loses on binding, and any solvent, so they don't by themselves say which density forms. ", "face": {"name": "bare RuAl(110)", "made": "The slab was cut from the bulk crystal, with 4 atomic layers. The lowest 2 are held at the bulk's places. It keeps the lattice constants of r²SCAN+rVV10, and was relaxed again in each layer's own cell.", "caveat": "In r²SCAN+rVV10 this slab is slightly lower with weak magnetic moments, which may be an artefact of the functional."}, "molecule": {"formula": "C₁₈H₃₉O₃P", "smiles": "OP(=O)(O)CCCCCCCCCCCCCCCCCC", "R": "octadecyl"}, "equation": "R–PO(OH)₂ → RPO₃H* + ½ H₂", "notation": "* marks what is on the face, and a negative energy is downhill from the clean face and the gas. A tilt is from the face's normal, and the thickness runs from the clean face's highest atom to each molecule's highest, both other than H, and is averaged over the cell's molecules. The change of work function is that of the vacuum level over the face, against that under the slab.", "layers": [{"molecules_per_nm²": 3.99, "area_per_molecule_Å²": 25.1, "molecules_in_the_cell": 1, "k_points": "7×10", "energy_of_the_equation_per_molecule_eV": {"rev-vdW-DF2": -3.32, "r²SCAN+rVV10": -3.42, "optB88-vdW": -4.07, "BEEF-vdW": -2.61}, "energy_per_area_in_rev-vdW-DF2_eV_per_nm²": -13.2, "change_of_work_function_eV": {"rev-vdW-DF2": -1.23, "r²SCAN+rVV10": -1.23, "optB88-vdW": -1.19, "BEEF-vdW": -1.12}, "work_function_of_the_clean_slab_eV": {"rev-vdW-DF2": 4.95, "r²SCAN+rVV10": 4.8, "optB88-vdW": 4.91, "BEEF-vdW": 4.9}, "tilt_of_each_tail_degrees": [45], "thickness_Å": 19.2, "gauche_bonds_within_the_cell's_tails": 0, "each_molecule's_bonds_to_the_face_Å": ["O–Al 1.91, O–Ru 2.18"], "packings_relaxed_with_the_potential": 240, "DFT's_other_packings_above_it_eV_per_molecule": [0.03, 0.06]}, {"molecules_per_nm²": 3.19, "area_per_molecule_Å²": 31.3, "molecules_in_the_cell": 2, "k_points": "5×6", "energy_of_the_equation_per_molecule_eV": {"rev-vdW-DF2": -3.42, "r²SCAN+rVV10": -3.53, "optB88-vdW": -4.16, "BEEF-vdW": -2.66}, "energy_per_area_in_rev-vdW-DF2_eV_per_nm²": -10.9, "change_of_work_function_eV": {"rev-vdW-DF2": -1.54, "r²SCAN+rVV10": -1.59, "optB88-vdW": -1.52, "BEEF-vdW": -1.46}, "work_function_of_the_clean_slab_eV": {"rev-vdW-DF2": 4.95, "r²SCAN+rVV10": 4.81, "optB88-vdW": 4.92, "BEEF-vdW": 4.91}, "tilt_of_each_tail_degrees": [57, 57], "thickness_Å": 15.6, "gauche_bonds_within_the_cell's_tails": 0, "each_molecule's_bonds_to_the_face_Å": ["O–Al 1.96, O–Ru 2.30, O–Ru 2.43", "O–Al 1.94, O–Al 1.94, O–Ru 2.57"], "packings_relaxed_with_the_potential": 236, "DFT's_other_packings_above_it_eV_per_molecule": [0.0, 0.01, 0.24, 0.24]}], "between_the_densities": {"molecules_per_nm²_with_the_lowest_energy_per_molecule": {"rev-vdW-DF2": 3.19, "r²SCAN+rVV10": 3.19, "optB88-vdW": 3.19, "BEEF-vdW": 3.19}, "one_density_is_within_0.05_eV_of_the_lowest_in_every_method": true, "energy_of_each_added_molecule_eV": {"from 3.19 to 3.99 per nm²": {"rev-vdW-DF2": -2.9, "r²SCAN+rVV10": -3.0, "optB88-vdW": -3.7, "BEEF-vdW": -2.4}}, "note": "An added molecule's energy is a small difference between two layers, which magnifies their errors several times."}, "structure_of_one_layer": {"molecules_per_nm²": 3.99, "cell_Å": [[5.954, 0.0, 0.0], [0.0, 4.21, 0.0], [0.0, 0.0, 54.0]], "atoms_Å": ["Ru 2.98 2.10 1.00 held", "Al 4.47 0.00 1.00 held", "Ru 2.98 0.00 3.10 held", "Al 4.47 2.10 3.10 held", "Ru 2.96 2.10 5.23", "Al 4.45 -0.00 5.18", "Ru 3.00 -0.01 7.35", "Al 4.45 2.11 7.28", "Ru 0.00 2.10 1.00 held", "Al 1.49 0.00 1.00 held", "Ru 0.00 0.00 3.10 held", "Al 1.49 2.10 3.10 held", "Ru 0.02 2.11 5.22", "Al 1.51 -0.00 5.21", "Ru -0.02 -0.01 7.22", "Al 1.48 2.11 7.47", "O 1.19 1.90 9.35", "P 1.79 0.76 10.22", "O 2.95 0.06 9.53", "O 0.56 -0.19 10.58", "C 2.27 1.41 11.83", "C 3.70 1.95 11.97", "C 3.89 2.45 13.40", "C 5.32 2.86 13.76", "C 5.43 3.43 15.17", "C 6.85 3.80 15.58", "C 6.95 4.37 16.99", "C 8.38 4.73 17.40", "C 8.47 5.31 18.81", "C 9.90 5.67 19.22", "C 9.99 6.25 20.63", "C 11.41 6.62 21.04", "C 11.50 7.19 22.46", "C 12.92 7.56 22.88", "C 13.01 8.12 24.30", "C 14.43 8.50 24.72", "C 14.51 9.03 26.15", "C 15.93 9.44 26.56", "H 0.65 -1.08 10.09", "H 1.53 2.19 12.09", "H 2.11 0.58 12.54", "H 4.42 1.14 11.74", "H 3.89 2.76 11.24", "H 3.21 3.31 13.58", "H 3.56 1.66 14.11", "H 5.98 1.97 13.67", "H 5.69 3.60 13.02", "H 4.78 4.32 15.26", "H 5.02 2.69 15.89", "H 7.50 2.90 15.49", "H 7.26 4.53 14.86", "H 6.54 3.63 17.71", "H 6.31 5.27 17.07", "H 8.80 5.45 16.67", "H 9.02 3.83 17.33", "H 8.05 4.58 19.53", "H 7.83 6.21 18.88", "H 10.54 4.77 19.15", "H 10.32 6.40 18.49", "H 9.35 7.15 20.70", "H 9.57 5.53 21.35", "H 11.83 7.35 20.32", "H 12.06 5.72 20.97", "H 11.09 6.46 23.18", "H 10.85 8.08 22.53", "H 13.58 6.67 22.79", "H 13.34 8.30 22.16", "H 12.35 9.01 24.38", "H 12.60 7.37 25.01", "H 14.83 9.26 24.03", "H 15.09 7.62 24.62", "H 13.83 9.90 26.26", "H 14.13 8.26 26.85", "H 16.61 8.57 26.52", "H 16.33 10.21 25.88", "H 15.96 9.84 27.58"]}, "run_times": ["rev-vdW-DF2 relaxation of a molecule in VASP, with the learned potential PET-MAD-S choosing the steps, 3 runs (61 atoms): 573 to 789 s each on 32 vCPUs (AMD EPYC).", "single points of a molecule in VASP, in rev-vdW-DF2, optB88-vdW, BEEF-vdW (61 atoms): 480 s on 32 vCPUs (AMD EPYC).", "single points of a molecule in VASP, in r²SCAN+rVV10 (61 atoms): 666 s on 32 vCPUs (Intel Xeon).", "rev-vdW-DF2 relaxation of a molecule in VASP, with the learned potential PET-MAD-S choosing the steps (2 atoms): 160 s on 8 vCPUs (AMD EPYC).", "single points of a molecule in VASP, in rev-vdW-DF2, optB88-vdW, BEEF-vdW (2 atoms): 206 s on 8 vCPUs (AMD EPYC).", "single points of a molecule in VASP, in r²SCAN+rVV10 (2 atoms): 183 s on 8 vCPUs (AMD EPYC).", "search over packings with the learned potential PET-MAD-S and D3, 6 runs (28 to 76 atoms): 119 to 890 s each on 16 vCPUs (AMD EPYC, Intel Xeon).", "rev-vdW-DF2 relaxation in VASP, with the learned potential PET-MAD-S choosing the steps, 10 runs (76 to 160 atoms): 1,513 to 8,619 s each on 32 vCPUs (AMD EPYC, Intel Xeon).", "rev-vdW-DF2 relaxation in VASP, with the learned potential PET-MAD-S choosing the steps, 6 runs (16 to 40 atoms): 628 to 2,729 s each on 16 vCPUs (AMD EPYC, Intel Xeon).", "single points in VASP, in rev-vdW-DF2, optB88-vdW, BEEF-vdW, 3 runs (76 to 160 atoms): 2,603 to 9,623 s each on 32 vCPUs (AMD EPYC, Intel Xeon).", "single points in VASP, in rev-vdW-DF2, optB88-vdW, BEEF-vdW, 3 runs (16 to 40 atoms): 1,314 to 4,215 s each on 16 vCPUs (AMD EPYC, Intel Xeon).", "single points in VASP, in r²SCAN+rVV10, 4 runs (16 to 160 atoms): 1,801 to 13,134 s each on 32 vCPUs (AMD EPYC, Intel Xeon).", "single points in VASP, in rev-vdW-DF2, with spin, 2 runs (76 to 160 atoms): 1,635 to 2,636 s each on 32 vCPUs (AMD EPYC).", "search over packings with the learned potential PET-MAD-S and D3, 6 runs (64 to 160 atoms): 296 to 1,060 s each on 32 vCPUs (AMD EPYC, Intel Xeon)."]}